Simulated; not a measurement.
{"title": "The binding of Mn–C pairs in NiAl", "host": {"structure": "CsCl type", "space_group": "Pm-3m (221)", "sites_in_the_supercell": 108, "its_shortest_side_Å": 12.1}, "method": "Plane-wave PAW DFT in VASP 6.6.1, at 0 K and with no zero-point energy, in one periodic supercell of the ideal crystal. The learned potential PET-MAD proposed starts, and r²SCAN relaxed them. PBEsol and RPBE are single points on those structures, scaled to each one's own volume, and might themselves prefer others. All three share r²SCAN's corrections for a denser k-mesh and for elastic images. Relaxations were at a fixed lattice, at 420 eV on a 2×2×2 Γ-centred mesh. The pairs' began shaken, and any symmetry that they nearly ended with was then made exact. The guests' values are from final single points at 500 eV, on a 4×4×4 Γ-centred mesh, with Gaussian smearing of 0.2 eV extrapolated to none. The denser mesh is 6×6×6 Γ-centred, with r²SCAN's density held, so VASP warns of its stress and forces, which aren't used. The potential relaxed 18 placings of the pair, and r²SCAN 2 of those: the nearest few, and the potential's lowest. So a lower form, or a bound one further apart, can have been missed. Sites are compared without the correction for images, with each of the host's elements equally far under its pure form, and another composition can favour another site. Alone, Mn was relaxed with spin. The pairs were relaxed with spin, from one set of starting moments. A run with spin began with a few cycles of PBEsol+U, which aren't meant to converge, so that its moments started full. No value has a U.", "definitions": "A binding energy is the total energy of the two lone guests' cells, less that of the pair's cell and the perfect one, so it's positive where they attract. It's corrected for each cell's elastic energy with its periodic images, by point dipoles in an anisotropic continuum, from r²SCAN's stresses and stiffness in all three methods. Each guest is on the site that r²SCAN found lowest for it alone, of those listed as tried, and may shift in a pair. Only the lowest place of each sort is given, and another, such as a second kind of void, can lie within 0.03 eV. The host lacks only the atoms that the guests replace. No further vacancy, antisite or third guest takes part, and nothing precipitates, though any of those may lie far lower. Spins are collinear, with no spin–orbit coupling. A relaxation volume is that by which the free crystal would swell, and a moment is that in the atom's own sphere. A guest's neighbours are the host's atoms up to 0.35 Å beyond its nearest. A lone guest's offset of under 0.1 Å from its site may only be left from a shaken start.", "lab_check": "Pairs in compounds haven't been checked against measurements.", "known_errors": "The cell's size is probably the largest error. Going from 108 to 256 atoms moved r²SCAN's binding energy of the closest pair by 0.004 eV (2%) for Al–Al in Cu and 0.005 (10%) for Cu–Cu in Al, but by 0.08 (48%) for Ti–O in Al, whose greatest fell by 0.06 (60%). So one of under about 0.1 eV may be the cell's, even where the methods agree. Relaxing at the coarser settings can leave 0.02 eV, which is 20% of a weak binding of 0.1 eV. In five cases, denser meshes moved r²SCAN's by up to 0.024 eV (at most 14% of a case's largest), and the other two methods', with the shared correction, by up to 0.04 (at most 42%). In two, a higher cutoff with harder datasets moved them by up to 0.008 eV (5%). Those tests moved a lone guest's relaxation volume by up to 1.3 Å³ (20%). A harder search with the same potential, from another seed, found no lower pair in 6 of 6 cases. All these tests were in Al or Cu, but for one of the self-consistent mesh in Mo. Halving the smearing moves a binding energy by 0.005 eV on average (5% of a weak one), and by up to 0.025. No second code has repeated these values.", "host's_volume_per_atom_Å³": {"r²SCAN": 11.72, "PBEsol": 11.73, "RPBE": 12.4}, "lone_guests_in_r²SCAN": {"Mn": {"site": "in place of Al", "other_sites_tried_eV_above_it": {"in place of Ni": 0.54}, "neighbours_Å": "8 Ni at 2.51, 6 Al at 2.85", "off_its_site_Å": 0.0, "Bader_charge": 0.59, "moment_μB": 3.78, "relaxation_volume_Å³": 1.1, "principal_elastic_dipoles_eV": [1.2, 1.2, 1.2]}, "C": {"site": "off-centre in a vacancy of Ni", "other_sites_tried_eV_above_it": {"started in a vacancy of Al, but a host atom then left its own site": 0.35, "between the sites": 0.04}, "neighbours_Å": "1 Ni at 1.94, 4 Al at 2.00", "off_its_site_Å": 1.14, "Bader_charge": -2.41, "relaxation_volume_Å³": 2.4, "principal_elastic_dipoles_eV": [2.2, 2.2, 3.6]}}, "pairs": [{"distance_Å": 1.9, "binding_energy_eV": {"r²SCAN": 0.61, "PBEsol": 0.831, "RPBE": 0.682}, "of_which_the_corrections_eV": {"for_images": -0.001, "to_the_densest_mesh": 0.012}, "r²SCAN": {"their_sites'_distance_Å": 2.48, "shared_neighbours": 3, "change_in_relaxation_volume_Å³": -1.2, "host's_largest_move_Å": 0.24, "Mn": {"neighbours_Å": "1 Ni at 2.53, 4 Ni at 2.54, 1 Ni at 2.58, 1 Ni at 2.60, 3 Al at 2.77", "off_its_site_Å": 0.11, "Bader_charge": 0.67, "moment_μB": 3.32}, "C": {"neighbours_Å": "1 Ni at 1.92, 3 Al at 2.01", "off_its_site_Å": 1.18, "Bader_charge": -2.07, "moment_μB": -0.13}}}, {"distance_Å": 3.78, "binding_energy_eV": {"r²SCAN": -0.01, "PBEsol": 0.008, "RPBE": -0.001}, "of_which_the_corrections_eV": {"for_images": 0.001, "to_the_densest_mesh": 0.006}, "r²SCAN": {"their_sites'_distance_Å": 4.75, "shared_neighbours": 1, "change_in_relaxation_volume_Å³": -0.1, "host's_largest_move_Å": 0.22, "Mn": {"neighbours_Å": "1 Ni at 2.43, 1 Ni at 2.49, 1 Ni at 2.50, 3 Ni at 2.51, 2 Ni at 2.53", "off_its_site_Å": 0.03, "Bader_charge": 0.59, "moment_μB": 3.77}, "C": {"neighbours_Å": "1 Ni at 1.95, 2 Al at 2.00, 2 Al at 2.01", "off_its_site_Å": 1.13, "Bader_charge": -2.4, "moment_μB": -0.01}}}], "greatest_binding_energy_of_these_eV": {"r²SCAN": 0.61, "PBEsol": 0.831, "RPBE": 0.682}, "the_methods'_agreement": {"the_closest_form": "attracts in r²SCAN, PBEsol and RPBE", "each_method's_lowest_form": "attracts in r²SCAN, PBEsol and RPBE", "methods_that_prefer_another_form_than_r²SCAN's_by_over_0.02_eV": "none"}, "pairing_constant": {"about": "The number of pairs over the product of the lone guests' numbers, all three counted per host atom, in a dilute solution at equilibrium. It's summed over the listed forms that bind, each by its number of orientations, and has no vibrational or magnetic entropy, so it's good only to an order of magnitude at best. It's less sure where a lone guest rattles on its site, as F does in Cu, whose 24 orientations could as well count as one. The guests may not move fast enough to reach it.", "log10_at_100_°C": {"r²SCAN": 9.1, "PBEsol": 12.1, "RPBE": 10.1}, "log10_at_400_°C": {"r²SCAN": 5.5, "PBEsol": 7.1, "RPBE": 6.0}}, "atoms_near_r²SCAN's_lowest_pair_Å": "Mn 0.00 0.00 0.00; C -1.34 -0.20 -1.34; Ni -1.37 1.72 -1.37; Al -2.77 0.02 0.05; Al 0.05 0.02 -2.77; Al -2.76 0.01 -2.76; Ni 1.50 -1.38 1.50; Ni -1.37 1.51 1.52; Ni 1.52 1.51 -1.37; Ni -1.38 -1.42 1.59; Ni 1.59 -1.42 -1.38; Ni 1.50 1.47 1.50; Al 0.05 -2.77 0.05; Al 0.07 0.06 2.91; Al 2.91 0.06 0.07; Al 0.09 2.92 0.09; Ni -4.32 -1.41 -1.36; Ni -1.36 -1.41 -4.32; Al 0.05 -2.80 -2.78; Al -2.78 -2.80 0.05; Al -2.77 -2.80 -2.77; Ni -4.24 1.49 -1.36; Ni -1.36 1.49 -4.24", "doubts": ["Some of these results are doubtful; see the notes after them."], "notes_on_the_results": {"doubts": ["For the lone C, a position between the sites lies only 0.04 eV higher, so it may be the real one.", "Alone, C is in effect an interstitial bound to a vacancy, so part of a binding may be to the vacancy."]}, "run_times": ["a reference's energy against its size, by r²SCAN in VASP, 3 runs (2 to 4 atoms): 86 to 297 s each on 32 vCPUs (AMD EPYC).", "a reference's energy against its size, by PBEsol in VASP (2 atoms): 44 s on 32 vCPUs (AMD EPYC).", "a reference's energy against its size, by RPBE in VASP (2 atoms): 51 s on 32 vCPUs (AMD EPYC).", "a relaxation by r²SCAN at the quick settings, in VASP, 13 runs (108 to 109 atoms): 941 to 12,315 s each on 32 vCPUs (AMD EPYC, Intel Xeon).", "the strained host, for its stiffness, by r²SCAN in VASP, 6 runs (2 atoms): 2,172 to 2,793 s each on 32 vCPUs (AMD EPYC, Intel Xeon).", "tests of the perfect cell for a distortion and a moment, by r²SCAN in VASP (108 atoms): 7,415 s on 32 vCPUs (AMD EPYC).", "a single point by r²SCAN at the final settings, and on a denser mesh with its density held, in VASP, 9 runs (108 to 109 atoms): 1,847 to 23,333 s each on 32 vCPUs (AMD EPYC, Intel Xeon).", "a search with the learned potential PET-MAD, 9 runs: 28 to 121 s each on 8 vCPUs (AMD EPYC, Intel Xeon).", "a single point by PBEsol at the final settings, in VASP, 5 runs (108 atoms): 435 to 6,761 s each on 32 vCPUs (AMD EPYC, Intel Xeon).", "a single point by RPBE at the final settings, in VASP, 5 runs (108 atoms): 656 to 7,696 s each on 32 vCPUs (AMD EPYC, Intel Xeon)."]}